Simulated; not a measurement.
{"solid": "VI2", "about": "A crystal that was calculated as a possible film or rival in conductors' atomic layer deposition. It may be unstable, or no solid at these temperatures. It was relaxed from a database's structure, with no shaking. No other forms were searched, so this needn't be the lowest or the usual one.", "method": "Plane-wave PAW DFT, with no Hubbard U or spin–orbit coupling. rev-vdW-DF2 made the structures, and the other functionals are single points on those. Each energy had a search for lower electronic states, and is extrapolated to no smearing. optB88-vdW is close kin to rev-vdW-DF2, so their agreement shows little, and RPBE has no dispersion, which leaves layered and molecular crystals strained or unbound. Every functional's thermal terms come from rev-vdW-DF2's harmonic phonons (by phonopy), at a fixed volume, with no electronic, magnetic or configurational entropy. Melting, sublimation and other changes of phase are ignored.", "lab_check": "This sort of solid hasn't been checked against measurements here.", "formation_in_eV_an_atom": {"from": "solid V and I₂ as an ideal gas at 1 bar", "static_energy": {"rev-vdW-DF2": -0.727, "r²SCAN+rVV10": -1.128, "optB88-vdW": -0.826, "RPBE": -0.52}, "agreement_on_that": "The methods agree on the sign, and range over 0.61 eV an atom, or 76% of their mean.", "enthalpy_at_298_K": {"rev-vdW-DF2": -0.714, "r²SCAN+rVV10": -1.115, "optB88-vdW": -0.813, "RPBE": -0.507}, "free_energy_at_200_°C": {"rev-vdW-DF2": -0.445, "r²SCAN+rVV10": -0.846, "optB88-vdW": -0.545, "RPBE": -0.239}, "free_energy_at_300_°C": {"rev-vdW-DF2": -0.391, "r²SCAN+rVV10": -0.792, "optB88-vdW": -0.49, "RPBE": -0.184}, "free_energy_at_400_°C": {"rev-vdW-DF2": -0.337, "r²SCAN+rVV10": -0.738, "optB88-vdW": -0.436, "RPBE": -0.13}}, "in_rev-vdW-DF2": {"space_group": "P-3m1 (164)", "volume_in_Å³_an_atom": 32.03, "shortest_distances_in_Å": {"I–V": 2.833}, "structure": {"cell": {"a_Å": 7.806, "b_Å": 7.806, "c_Å": 4.084, "alpha": 74.837, "beta": 74.837, "gamma": 53.876}, "fractional_positions": "V 0.0000 0.0000 0.0000; I 0.2153 0.5486 0.1181; I 0.2847 0.9514 0.3819; V 0.5000 0.5000 0.5000; I 0.7153 0.0486 0.6181; I 0.7847 0.4514 0.8819"}, "phonons": {"atoms_in_the_supercell": 24, "highest_in_cm⁻¹_with_no_LO–TO_splitting": 216, "zero_point_energy_in_eV_an_atom": 0.022, "entropy_at_298_K_in_J/K_a_mole_of_formula_units": 126.6}}, "Kohn–Sham_gap_in_eV_on_the_k-mesh,_which_can_miss_the_band_edges_or_a_crossing": {"rev-vdW-DF2": 0.97, "r²SCAN+rVV10": 2.0, "optB88-vdW": 1.07, "RPBE": 1.13}, "moments_in_μB": {"rev-vdW-DF2": {"largest_on_an_atom": 2.8, "net_a_formula_unit": 3.0}, "r²SCAN+rVV10": {"largest_on_an_atom": 2.8, "net_a_formula_unit": 3.0}, "optB88-vdW": {"largest_on_an_atom": 2.68, "net_a_formula_unit": 0.0}, "RPBE": {"largest_on_an_atom": 2.69, "net_a_formula_unit": 0.0}}, "doubts": ["Only collinear magnetic orders that fit this cell were searched. Without a U these functionals describe such a salt's open d shells poorly."], "run_times": ["rev-vdW-DF2 relaxation of a crystal (6 atoms): 64 s on 16 vCPUs (Intel Xeon).", "rev-vdW-DF2 single point, with a search for lower electronic states (6 atoms): 61 s on 16 vCPUs (Intel Xeon).", "r²SCAN+rVV10 single point, with a search for lower electronic states (6 atoms): 44 s on 16 vCPUs (AMD EPYC).", "optB88-vdW single point, with a search for lower electronic states (6 atoms): 38 s on 16 vCPUs (AMD EPYC).", "RPBE single point, with a search for lower electronic states (6 atoms): 96 s on 16 vCPUs (Intel Xeon).", "rev-vdW-DF2 forces for phonopy's finite displacements, in the DFT code (24 atoms): 47 s on 16 vCPUs (Intel Xeon)."]}